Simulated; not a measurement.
{"formula": "PdTa3S6", "space_group": "P6_3/mcm", "property": "plasma frequency and Fermi velocity", "method": {"name": "r²SCAN", "program": "The DFT code and BoltzTraP2 26.3.1", "known_error": "In our tests on 28 metals, its plasma frequencies missed the measured ones by 13% in the median and were mostly too high, most of all in the magnets Fe and FeSn, at 1.7 and 2.6 times the measured."}, "notes": ["BoltzTraP2 interpolated the bands from 336 irreducible k-points. The sums over the Fermi surface are at 300 K, without spin–orbit coupling. The plasma frequency is Drude's, unscreened. All electrons are taken to have one mean free path λ, which isn't calculated. Correlations that make electrons heavier are left out.", "These are the figures of the magnetic order that is given, and can change much with that order."], "caution": "The crystal's structure or ground state is in some doubt; see the notes after the results.", "structure": {"cell": {"a": 5.802, "c": 12.53}, "sites": [["Pd", "2b", 0, 0, 0], ["Ta", "2a", 0, 0, 0.25], ["Ta", "4c", "1/3", "2/3", 0.25], ["S", "12k", 0.338, 0, 0.1266]], "relaxed_in": "r²SCAN", "starting_structure": "a guess, made by putting other elements into another crystal's structure, and relaxing or resizing it with learned potentials"}, "values": {"plasma_frequency_eV": 2.18, "rms_fermi_velocity_1e5_m_per_s": 2.36, "resistivity_times_mean_free_path_1e-16_ohm_m2": 27.5, "lowest_plasma_frequency_eV": 2.03, "highest_plasma_frequency_eV": 2.26, "resistivity_times_mean_free_path_along_best_axis_1e-16_ohm_m2": 26.8, "resistivity_times_mean_free_path_along_worst_axis_1e-16_ohm_m2": 28.8, "spin_polarisation_of_current_percent": -1}, "ground_state": {"method": "r²SCAN", "program": "dft", "energy_above_hull_meV_per_atom": 15, "magnetic_order": "ferromagnetic", "kind_of_order_is_decided_in_this_method": false}, "notes_on_the_results": {"notes": ["The plasma frequency is 2.26 eV in the ab plane and 2.03 along c, with a root mean square of 2.18.", "The resistivity times λ is 26.8 × 10⁻¹⁶ Ω m² in the ab plane and 28.8 along c, with a harmonic mean of 27.5.", "The mean plasma frequency is 1.54 eV for the majority spin and 1.55 eV for the minority spin, which add in squares. In these sums the two spins have 0.33 and 0.27 states per eV and atom, with root-mean-square velocities of 2.25 and 2.49 × 10⁵ m/s. With one relaxation time, the current's spin polarisation is 1%, in favour of the minority spin.", "The remaining notes are on the crystal's structure and ground state.", "The magnetic order is undecided, since the lowest states are too close to rank with confidence. DFT often gives a metal weak moments that the real one lacks, so this one's may not be real."]}, "run_times": {"this_property": ["r²SCAN single point with band energies, 7 runs (20 atoms, 400 k-points, spin-polarised): from 32 s (bands at 30 k-points) to 86 s (bands at 320 k-points) on 16 vCPUs (AMD EPYC), summing to 6.4 min.", "BoltzTraP2, band interpolation and Boltzmann transport, 4 runs (20 atoms, 15 bands): from 3 s (30 irreducible k-points) to 5 s (336 irreducible k-points) on 4 vCPUs (AMD EPYC), summing to 15 s.", "Together these used 1.7 vCPU-hours."]}}